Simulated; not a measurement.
{"material": "I-42d MgGeP₂(110) on P-4m2 Si₃Ge(112) [diamond structure (110)]", "family": "junctions of semiconductors and insulators", "design": {"substrate": "Si3Ge", "film": "MgGeP2", "fit": 1}, "method": "One abrupt interface between two stoichiometric slabs in vacuum, at 0 K, with the film strained to the substrate. Indices are on the axes of each space group's standard setting. Each crystal was relaxed beforehand in r²SCAN+rVV10 in VASP. The learned potential PET-MAD ranked its faces and endings, and with D3 chose the arrangement, and but for magnetic metals and some other magnets set the film's thinning and inner displacements and each slab's far face, which DFT holds as they are. r²SCAN+rVV10 in our DFT code (PAW, 480 eV, dipole correction) relaxed up to 6 Å on each side of the interface, and the same atoms of each slab alone, for up to three pairs of endings. The values are those of the pair with the highest work of separation less the cost of its two cuts, which is the potential's less what the bare slabs gain in DFT. Band edges are those of the unstrained bulk crystals in HSE06, plus any spin–orbit shift from r²SCAN in VASP, lined up by the atoms' potentials in each slab's middle, and followed to the interface along any field there.", "check_against_measurements": {"summary": "The valence offsets were compared with published measurements on 103 pairs, whatever face was measured, and the conduction offsets on 40, many of them derived from measured gaps. They were 0.91 and 0.93 eV off (root mean square). Half of the valence offsets were within 0.38 eV, but 19 missed by over 1 eV, and the worst by 3.9 eV. Sorted afterwards, those with a face that is said to be made neutral by a partly filled plane, or with a warning of a field, did no better than predicting no change, and those with a gap of over 6 eV were about 1.2 eV off. The work and the dipole are unchecked. About a fifth of the library was added after this comparison: most of its magnets, ordered alloys and semimetals, every crystal of over 24 atoms, and those with Pr, Nd or a noble gas.", "properties": {"valence offset": {"bar": "missed, with a mean error in a change of 0.92 eV, against a bar of 0.35 and 1.76 for predicting no change", "least_change_taken_as_resolved": "0.95 eV"}, "conduction offset": {"bar": "missed, with a mean error in a change of 0.70 eV, against a bar of 0.35 and 1.42 for predicting no change", "least_change_taken_as_resolved": "0.95 eV"}}}, "known_limit": "Our DFT code often warns that a k-mesh, which is shifted off Γ, lacks the crystal's symmetry. For 107 bulk crystals with that warning, the HSE06 gaps were within 0.1 eV of VASP's. Its effect on the slabs is untested.", "warnings": ["Si₃Ge is a small ordered cell, which stands for a crystal whose mixed atoms are usually disordered. Its gap and band edges may differ from a random one's by a few tenths of an eV.", "Nothing tests how far the two crystals would react in time, or whether this interface could be grown. Other faces, endings or oxygen contents can give very different values."], "caution": "Some of these results are doubtful; see the notes after them.", "substrate": {"formula": "Si3Ge", "space_group": "P-4m2", "lattice_lengths_A": [3.868, 3.868, 5.496], "face": "(112)", "cells_in_the_ending": 1, "outer_planes_before_relaxing": "Si₃Ge, Si₃Ge at 2.0 Å", "on_the_relaxed_bare_face": "each element's outermost atom lies at a depth of 0.0 Å for Ge and 0.3 Å for Si", "hse06_gap_eV": 0.82, "r2scan_rvv10_gap_without_spin_orbit_coupling_eV": 0.47, "spin_orbit_coupling_included": true, "bare_ionisation_energy_eV": 5.23, "bare_electron_affinity_eV": 4.41}, "film": {"formula": "MgGeP2", "space_group": "I-42d", "lattice_lengths_A": [5.746, 5.746, 10.588], "face": "(110)", "cells_in_the_ending": 1, "outer_planes_before_relaxing": "MgGeP₂, MgGeP₂ at 2.2 Å", "on_the_relaxed_bare_face": "each element's outermost atom lies at a depth of 0.0 Å for P, 0.7 Å for Mg and 0.8 Å for Ge", "note": "The lattice lengths are the unstrained crystal's, and the bare levels the strained film's.", "hse06_gap_eV": 2.09, "r2scan_rvv10_gap_without_spin_orbit_coupling_eV": 1.67, "spin_orbit_coupling_included": true, "bare_ionisation_energy_eV": 5.71, "bare_electron_affinity_eV": 3.63}, "fit": "2 cells of MgGeP₂(110) on 2 of Si₃Ge(112), with [1-10] along [11-1], in 84.8 Å² and 176 atoms; the film is strained by +3.3% and −4.6% in the plane and −0.1% along its normal", "values": {"valence_offset_eV": -0.99, "conduction_offset_eV": 0.27, "work_of_separation_J_per_m2": 2.42, "shortest_distance_across_A": 2.24, "interface_dipole_eV": -0.51, "alignment": "straddling (type I), with the lower conduction edge in Si₃Ge and the higher valence edge in Si₃Ge"}, "standard_errors": {}, "definitions": {"valence_offset_eV": "The film's valence edge less the substrate's.", "conduction_offset_eV": "The film's conduction edge less the substrate's.", "work_of_separation_J_per_m2": "The energy to part the interface into two relaxed slabs, with the film still strained.", "shortest_distance_across_A": "The shortest distance between an atom of the substrate and one of the film.", "interface_dipole_eV": "How far joining raises the film's levels against the substrate's, from where a common vacuum level puts them."}, "search": ["the learned potential PET-MAD, with D3's dispersion, relaxed 32 placings, and has a work of separation of 2.44 J/m² for this one", "Si₃Ge ends, before relaxing and in one cell of its face, in Si₃Ge, Si₃Ge at 2.0 Å", "MgGeP₂ ends, before relaxing and in one cell of its face, in MgGeP₂, MgGeP₂ at 2.2 Å", "Si₃Ge's indices are on its ordered cell's axes, and its (112) is the (110) face of its parent diamond structure", "the far face of Si₃Ge, away from the interface, is capped with hydrogen, which the count of atoms includes"], "other_endings": [], "bonding": "shortest distance across 2.24 Å (P–Si, the film's atom first); contacts within 1.17 times their covalent radii and 0.7 Å of both atoms' shortest: P–Si 4.7 per nm² at 2.24–2.31 Å, Ge–Si 1.2 per nm² at 2.44 Å, Ge–Ge 1.2 per nm² at 2.47 Å, Mg–Ge 1.2 per nm² at 2.54 Å, Mg–Si 1.2 per nm² at 2.54 Å", "structure": {"cell_A": [[0.0, 7.754, 0.0], [-10.941, 0.0, 0.0], [0.0, 0.0, 56.0]], "symbols": "Si Ge Si Si Si Ge Si Si Si Ge Si Si Si Ge Si Si Si Ge Si Si Si Ge Si Si Si Ge Si Si Si Ge Si Si Si Ge Si Si Si Ge Si Si Si Ge Si Si Si Ge Si Si H H H H Si Ge Si Si Si Ge Si Si Si Ge Si Si Si Ge Si Si Si Ge Si Si Si Ge Si Si Si Ge Si Si Si Ge Si Si Si Ge Si Si Si Ge Si Si Si Ge Si Si Si Ge Si Si H H H H P Mg Ge P P Mg Ge P P Mg Ge P P Mg Ge P P Mg Ge P P Mg Ge P P Mg Ge P P Mg Ge P P Mg Ge P P Mg Ge P P Mg Ge P P Mg Ge P P Mg Ge P P Mg Ge P P Mg Ge P P Mg Ge P P Mg Ge P P Mg Ge P", "substrate_atoms": 104, "positions_from_the_learned_potential_A": [[-4.06, 3.8, 8.65], [-2.75, 5.78, 8.67], [-2.75, 1.87, 8.68], [-4.12, 7.72, 8.68], [-1.36, 1.85, 10.57], [-5.46, 3.82, 10.58], [-5.47, 7.69, 10.6], [-1.37, 5.77, 10.6], [-4.1, 7.66, 12.5], [-2.74, 1.87, 12.52], [-2.73, 5.75, 12.53], [-4.1, 3.84, 12.54], [-1.37, 5.72, 14.44], [-5.47, 7.68, 14.46], [-5.47, 3.8, 14.46], [-1.37, 1.89, 14.48], [-4.1, 3.79, 16.38], [-2.74, 5.75, 16.4], [-2.74, 1.88, 16.4], [-4.1, 7.71, 16.42], [-1.37, 1.86, 18.32], [-5.47, 3.82, 18.33], [-5.47, 7.7, 18.33], [-1.37, 5.78, 18.35], [-4.1, 7.69, 20.25], [-2.74, 1.89, 20.27], [-2.74, 5.77, 20.27], [-4.1, 3.85, 20.29], [-1.37, 5.76, 22.19], [-5.47, 7.72, 22.21], [-5.47, 3.84, 22.21], [-1.37, 1.92, 22.23], [-4.1, 3.83, 24.13], [-2.74, 5.79, 24.15], [-2.74, 1.91, 24.15], [-4.1, 7.75, 24.17], [-1.37, 1.88, 26.07], [-5.48, 3.84, 26.07], [-5.47, 7.72, 26.09], [-1.38, 5.81, 26.14], [-4.1, 7.69, 28.0], [-2.74, 1.92, 28.03], [-2.74, 5.76, 28.08], [-4.12, 3.86, 28.01], [-1.31, 5.82, 30.0], [-5.47, 7.69, 29.96], [-5.42, 3.87, 29.92], [-1.32, 1.85, 29.94], [-4.94, 3.8, 7.44], [-1.85, 5.8, 7.43], [-1.89, 1.84, 7.46], [-4.99, 7.72, 7.47], [-9.53, 3.8, 8.65], [-8.22, 5.78, 8.67], [-8.22, 1.87, 8.68], [-9.59, 7.72, 8.68], [-6.83, 1.85, 10.57], [-10.94, 3.82, 10.58], [-0.0, 7.69, 10.6], [-6.84, 5.77, 10.6], [-9.57, 7.66, 12.5], [-8.21, 1.87, 12.52], [-8.2, 5.75, 12.53], [-9.57, 3.84, 12.54], [-6.84, 5.72, 14.44], [0.0, 7.68, 14.46], [0.0, 3.8, 14.46], [-6.84, 1.89, 14.48], [-9.57, 3.79, 16.38], [-8.21, 5.75, 16.4], [-8.21, 1.88, 16.4], [-9.57, 7.71, 16.42], [-6.84, 1.86, 18.32], [0.0, 3.82, 18.33], [0.0, 7.7, 18.33], [-6.84, 5.78, 18.35], [-9.57, 7.69, 20.25], [-8.21, 1.89, 20.27], [-8.21, 5.77, 20.27], [-9.57, 3.85, 20.29], [-6.84, 5.76, 22.19], [0.0, 7.72, 22.21], [0.0, 3.84, 22.21], [-6.84, 1.92, 22.23], [-9.57, 3.83, 24.13], [-8.21, 5.79, 24.15], [-8.21, 1.91, 24.15], [-9.57, 7.75, 24.17], [-6.85, 1.88, 26.09], [-0.0, 3.84, 26.09], [-0.01, 7.72, 26.06], [-6.84, 5.81, 26.11], [-9.61, 7.69, 27.98], [-8.22, 1.88, 28.07], [-8.23, 5.8, 28.01], [-9.57, 3.86, 28.05], [-6.84, 5.71, 29.91], [-10.86, 7.72, 29.97], [-0.0, 3.82, 29.96], [-6.76, 1.97, 30.01], [-10.41, 3.8, 7.44], [-7.32, 5.8, 7.43], [-7.36, 1.84, 7.46], [-10.46, 7.72, 7.47], [-7.8, 1.94, 48.57], [-3.6, 3.82, 47.88], [-8.85, 3.66, 47.74], [-7.7, 5.6, 48.18], [-10.63, 3.78, 46.3], [-1.2, 5.76, 46.27], [-1.07, 1.91, 46.17], [-5.21, 3.9, 45.98], [-7.9, 5.86, 44.26], [-9.35, 3.83, 44.1], [-3.83, 3.81, 44.1], [-7.91, 1.79, 44.02], [-5.19, 3.73, 42.21], [-1.16, 1.89, 42.09], [-1.11, 5.77, 42.09], [-10.66, 3.92, 41.96], [-7.93, 1.98, 40.18], [-3.89, 3.82, 40.06], [-9.32, 3.83, 40.06], [-7.93, 5.67, 39.93], [-10.66, 3.73, 38.15], [-1.16, 5.76, 38.03], [-1.11, 1.89, 38.03], [-5.19, 3.92, 37.9], [-7.93, 5.86, 36.13], [-9.37, 3.82, 35.99], [-3.83, 3.83, 36.02], [-7.92, 1.79, 35.8], [-5.2, 3.75, 34.15], [-1.18, 1.89, 33.97], [-1.06, 5.76, 33.93], [-10.64, 3.89, 33.8], [-7.94, 1.99, 31.98], [-9.38, 7.68, 32.03], [-9.39, 3.88, 31.84], [-7.96, 5.68, 31.84], [-2.33, 5.81, 48.57], [-9.07, 7.7, 47.88], [-3.38, 7.54, 47.74], [-2.23, 1.72, 48.18], [-5.16, 7.65, 46.3], [-6.67, 1.88, 46.27], [-6.54, 5.78, 46.17], [-10.68, 0.02, 45.98], [-2.43, 1.98, 44.26], [-3.88, 7.71, 44.1], [-9.3, 7.69, 44.1], [-2.44, 5.66, 44.02], [-10.66, 7.61, 42.21], [-6.63, 5.76, 42.09], [-6.59, 1.89, 42.09], [-5.19, 0.04, 41.96], [-2.46, 5.86, 40.18], [-9.36, 7.7, 40.06], [-3.85, 7.7, 40.06], [-2.46, 1.79, 39.93], [-5.19, 7.61, 38.15], [-6.63, 1.89, 38.03], [-6.59, 5.77, 38.03], [-10.66, 0.04, 37.9], [-2.46, 1.98, 36.13], [-3.9, 7.7, 35.99], [-9.31, 7.7, 36.02], [-2.45, 5.67, 35.8], [-10.67, 7.63, 34.14], [-6.65, 5.77, 33.98], [-6.53, 1.89, 33.93], [-5.17, 0.02, 33.81], [-2.48, 5.85, 31.99], [-3.96, 3.81, 32.01], [-3.89, 0.0, 31.86], [-2.5, 1.83, 31.84]], "relaxed_positions_A": [[-4.06, 3.8, 8.65], [-2.75, 5.78, 8.67], [-2.75, 1.87, 8.68], [-4.12, 7.72, 8.68], [-1.36, 1.85, 10.57], [-5.46, 3.82, 10.58], [-5.47, 7.69, 10.6], [-1.37, 5.77, 10.6], [-4.1, 7.66, 12.5], [-2.74, 1.87, 12.52], [-2.73, 5.75, 12.53], [-4.1, 3.84, 12.54], [-1.37, 5.72, 14.44], [-5.47, 7.68, 14.46], [-5.47, 3.8, 14.46], [-1.37, 1.89, 14.48], [-4.1, 3.79, 16.38], [-2.74, 5.75, 16.4], [-2.74, 1.88, 16.4], [-4.1, 7.71, 16.42], [-1.37, 1.86, 18.32], [-5.47, 3.82, 18.33], [-5.47, 7.7, 18.33], [-1.37, 5.78, 18.35], [-4.1, 7.69, 20.25], [-2.74, 1.89, 20.27], [-2.74, 5.77, 20.27], [-4.1, 3.85, 20.29], [-1.37, 5.76, 22.19], [-5.47, 7.72, 22.21], [-5.47, 3.84, 22.21], [-1.37, 1.92, 22.23], [-4.1, 3.83, 24.13], [-2.74, 5.79, 24.15], [-2.74, 1.91, 24.15], [-4.1, 7.75, 24.17], [-1.38, 1.89, 26.07], [-5.48, 3.84, 26.06], [-5.47, 7.72, 26.09], [-1.37, 5.8, 26.13], [-4.09, 7.7, 28.01], [-2.75, 1.93, 28.03], [-2.74, 5.76, 28.08], [-4.12, 3.87, 28.01], [-1.31, 5.81, 30.0], [-5.47, 7.69, 29.97], [-5.42, 3.89, 29.93], [-1.32, 1.86, 29.94], [-4.94, 3.8, 7.44], [-1.85, 5.8, 7.43], [-1.89, 1.84, 7.46], [-4.99, 7.72, 7.47], [-9.53, 3.8, 8.65], [-8.22, 5.78, 8.67], [-8.22, 1.87, 8.68], [-9.59, 7.72, 8.68], [-6.83, 1.85, 10.57], [-10.94, 3.82, 10.58], [-0.0, 7.69, 10.6], [-6.84, 5.77, 10.6], [-9.57, 7.66, 12.5], [-8.21, 1.87, 12.52], [-8.2, 5.75, 12.53], [-9.57, 3.84, 12.54], [-6.84, 5.72, 14.44], [0.0, 7.68, 14.46], [0.0, 3.8, 14.46], [-6.84, 1.89, 14.48], [-9.57, 3.79, 16.38], [-8.21, 5.75, 16.4], [-8.21, 1.88, 16.4], [-9.57, 7.71, 16.42], [-6.84, 1.86, 18.32], [0.0, 3.82, 18.33], [0.0, 7.7, 18.33], [-6.84, 5.78, 18.35], [-9.57, 7.69, 20.25], [-8.21, 1.89, 20.27], [-8.21, 5.77, 20.27], [-9.57, 3.85, 20.29], [-6.84, 5.76, 22.19], [0.0, 7.72, 22.21], [0.0, 3.84, 22.21], [-6.84, 1.92, 22.23], [-9.57, 3.83, 24.13], [-8.21, 5.79, 24.15], [-8.21, 1.91, 24.15], [-9.57, 7.75, 24.17], [-6.85, 1.89, 26.1], [-0.0, 3.84, 26.09], [-0.01, 7.73, 26.07], [-6.84, 5.8, 26.11], [-9.61, 7.7, 27.98], [-8.22, 1.87, 28.08], [-8.23, 5.81, 28.02], [-9.56, 3.86, 28.05], [-6.84, 5.72, 29.92], [-10.86, 7.73, 29.98], [0.0, 3.82, 29.97], [-6.75, 1.98, 30.01], [-10.41, 3.8, 7.44], [-7.32, 5.8, 7.43], [-7.36, 1.84, 7.46], [-10.46, 7.72, 7.47], [-7.81, 1.94, 48.59], [-3.6, 3.83, 47.89], [-8.85, 3.67, 47.75], [-7.7, 5.61, 48.2], [-10.64, 3.78, 46.32], [-1.2, 5.77, 46.28], [-1.07, 1.91, 46.19], [-5.21, 3.9, 45.99], [-7.9, 5.86, 44.27], [-9.36, 3.84, 44.12], [-3.83, 3.82, 44.11], [-7.91, 1.79, 44.03], [-5.19, 3.74, 42.23], [-1.16, 1.89, 42.1], [-1.12, 5.77, 42.1], [-10.66, 3.93, 41.97], [-7.93, 1.99, 40.2], [-3.89, 3.83, 40.07], [-9.32, 3.83, 40.07], [-7.93, 5.67, 39.94], [-10.66, 3.74, 38.17], [-1.16, 5.77, 38.04], [-1.12, 1.9, 38.04], [-5.19, 3.93, 37.91], [-7.93, 5.86, 36.14], [-9.37, 3.83, 36.0], [-3.84, 3.83, 36.02], [-7.91, 1.8, 35.83], [-5.2, 3.76, 34.15], [-1.18, 1.9, 33.98], [-1.07, 5.76, 33.92], [-10.65, 3.9, 33.83], [-7.96, 1.99, 31.98], [-9.37, 7.67, 32.03], [-9.4, 3.88, 31.85], [-7.96, 5.67, 31.86], [-2.34, 5.82, 48.59], [-9.07, 7.7, 47.89], [-3.38, 7.54, 47.75], [-2.23, 1.73, 48.2], [-5.17, 7.66, 46.32], [-6.67, 1.89, 46.28], [-6.54, 5.79, 46.19], [-10.68, 0.03, 45.99], [-2.43, 1.99, 44.27], [-3.89, 7.72, 44.12], [-9.3, 7.7, 44.11], [-2.44, 5.67, 44.03], [-10.66, 7.61, 42.23], [-6.63, 5.77, 42.1], [-6.59, 1.9, 42.1], [-5.19, 0.05, 41.97], [-2.46, 5.87, 40.2], [-9.36, 7.71, 40.07], [-3.85, 7.71, 40.07], [-2.46, 1.8, 39.94], [-5.19, 7.61, 38.17], [-6.63, 1.89, 38.04], [-6.59, 5.77, 38.04], [-10.66, 0.05, 37.91], [-2.46, 1.98, 36.14], [-3.9, 7.7, 36.0], [-9.31, 7.71, 36.02], [-2.44, 5.68, 35.83], [-10.67, 7.64, 34.15], [-6.64, 5.77, 33.98], [-6.55, 1.9, 33.92], [-5.18, 0.03, 33.83], [-2.49, 5.85, 31.99], [-3.95, 3.81, 32.01], [-3.89, 0.01, 31.87], [-2.49, 1.82, 31.86]], "largest_force_eV_per_A": 0.033}, "notes_on_the_results": {"warnings": ["Alone, the slab of Si₃Ge has states deep in its gap, as a face that isn't fully reconstructed does. Its bare levels, the dipole and the work may therefore be far from a real surface's, and so may the line-up where the crystals hardly bond."]}, "run_times": ["structure search with the learned potential PET-MAD and D3 (176 atoms): 380 s on 16 vCPUs (AMD EPYC).", "r²SCAN+rVV10 potentials and edges of a bulk crystal in our DFT code, 2 runs (4 to 8 atoms): 4 to 5 s each on 16 vCPUs (AMD EPYC).", "HSE06 band edges of a bulk crystal in our DFT code, 2 runs (4 to 8 atoms): 7 to 10 s each on 16 vCPUs (AMD EPYC).", "r²SCAN+rVV10 relaxation of a slab in our DFT code, 3 runs (72 to 176 atoms): 88 to 241 s each on 16 vCPUs (AMD EPYC, Intel Xeon).", "r²SCAN+rVV10 single point of a slab in our DFT code, 3 runs (72 to 176 atoms): 51 to 298 s each on 16 vCPUs (AMD EPYC, Intel Xeon)."]}